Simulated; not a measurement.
{"formula": "LiRaPO4", "space_group": "P31c", "property": "effective masses", "method": {"name": "r²SCAN without spin–orbit coupling or phonons, as the bare bands' conductivity masses, averaged over each edge's carriers at 300 K", "program": "The DFT code and BoltzTraP2 26.3.1", "known_error": "In our tests against HSE06 with spin–orbit coupling, r²SCAN's mean masses were 8% off for the electrons of 12 semiconductors and 13% off for the holes of nine, which were mostly too light."}, "notes": ["A carrier's mass is the harmonic mean over directions.", "The distance to the next band is the least at one k-point, among the states within 0.1 eV of the edge.", "Spin–orbit coupling on its heavy atoms can change the masses markedly.", "The remaining notes are on the crystal's structure and ground state.", "Nearly all the compounds of Ra from which the hull is built are copies of like elements' compounds, so a missing competing phase is likelier than usual.", "The gap in r²SCAN is typically 20 to 30% too narrow, by our tests."], "structure": {"cell": {"a": 5.191, "c": 8.842}, "sites": [["Li", "2b", "1/3", "2/3", 0], ["Ra", "2a", 0, 0, 0.1899], ["P", "2b", "1/3", "2/3", 0.3938], ["O", "2b", "1/3", "2/3", 0.2183], ["O", "6c", 0.05, 0.3857, 0.4483]], "relaxed_in": "r²SCAN", "starting_structure": "a guess, made by putting other elements into another crystal's structure, with its cell estimated from like compounds, by learned potentials and a fit to DFT's volumes"}, "values": {"electron_mass_mₑ": 0.49, "electron_masses_by_direction_mₑ": {"in the ab plane": 0.46, "along c": 0.56}, "electron_density_of_states_mass_mₑ": 0.48, "effective_density_of_conduction_states_at_300_K_per_cm3": 8.4e+18, "conduction_bottom_at": "Γ", "distance_to_the_next_conduction_band_eV": 1.26, "hole_mass_mₑ": 2.7, "hole_masses_by_direction_mₑ": {"in the ab plane": 4.0, "along c": 1.7}, "hole_density_of_states_mass_mₑ": 4.5, "effective_density_of_valence_states_at_300_K_per_cm3": 2.4e+20, "valence_top_at": "Γ", "distance_to_the_next_valence_band_eV": 0.0}, "ground_state": {"method": "r²SCAN", "program": "dft", "energy_above_hull_meV_per_atom": 0, "magnetic_order": "none"}, "notes_on_the_results": {"notes": ["Two bands meet at the valence top, to within 5 meV.", "The remaining notes are on the crystal's structure and ground state.", "The crystal's relaxation began in space group Cc with 14 atoms in the primitive cell, and ended within 0.03 Å of the higher symmetry of space group P31c."]}, "run_times": {"this_property": ["r²SCAN single point with band energies, 5 runs (14 atoms, 48 k-points): from 15 s (bands at 78 k-points) to 57 s (bands at 320 k-points) on 16 vCPUs, summing to 2.7 min.", "BoltzTraP2, band interpolation and Boltzmann transport (14 atoms, 6 bands, 596 irreducible k-points): 8 s on 4 vCPUs (AMD EPYC).", "Together these used 44 vCPU-minutes."]}}